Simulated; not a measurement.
{"film": "amorphous In–Zn oxide (In:Zn = 1:1)", "defect": "one H in an oxygen vacancy", "series": "Single H atoms in oxygen vacancies in amorphous In–Zn oxide (In:Zn = 1:1), from site to site", "method": "Plane-wave PAW DFT in our DFT code, at the one k-point (¼, ¼, ¼) and at the film's own fixed lattice. r²SCAN found the structures, with the middle of a smooth cutoff at 330 eV in the searches and then at 540 eV. HSE06, DD-PBE0 and HISS are single points at those structures, at 510 eV. DD-PBE0 has 1/ε∞ = 0.248 of exact exchange, by the film's calculated ε∞, and HISS is a double range-separated hybrid. An even number of electrons was relaxed without spin, and then tested for a lower magnetic state in r²SCAN, but in the hybrids only at saddles with a narrow gap. \"HSE06, relaxed\" is no single point, but has each structure converged again in HSE06. At each charge DFT relaxed starting structures about the site, and for a full shell that stayed there a learned potential proposed more. The lowest form at the site was taken, which needn't be the lowest in the cell. Where hops were searched, it then settled, step by step, into any lower minimum that it reaches with its electrons kept, either over less than 0.2 eV or, if that minimum is no hop away, by a way no higher than its lowest hop. Values are for the settled form unless they say otherwise. Only forms with the H on metal were searched, and a hydroxyl beside trapped electrons may lie lower. Further electrons count as the defect's if a metal within 4.2 Å of the H has a good share of them, so their trap may be a new bond beside it. Some starts at −1 moved metals or an O by 1 to 3 Å to make room for one, and how fast such a form arises is unknown. The learned potential followed up only the first round of those starts, and only where that gave a new or lower form. A hop moves an O or H by over 1.5 Å to another site, or changes what an H is bonded to. It keeps any trapped electrons at every minimum and saddle on its way, and in r²SCAN has a barrier back of at least 0.15 eV. Its barrier is r²SCAN's highest saddle over the start, with no zero-point energy or correction for images. Where it has several, those within 0.1 eV of that one were tested too, and some lower ones, as where its prefactor is large. Its rate adds the waiting time over any of them that lengthens the wait by a quarter or more in some method. An untested one may still be the slowest. A rate is along that one way, and counts no time in any minimum but the start. A hop's end may fall further. A single hop may be undone, so these aren't the activation energies of diffusion. Climbing-image nudged elastic bands (NEBs) ran towards the likeliest neighbouring minima. A saddle was sought at each hump, and any that converged was relaxed down both sides, until saddles, or NEBs with no hump, joined the two ends, or a few rounds had run. The lowest hops found are given, with each sort of end in turn. Rates are from harmonic transition-state theory with quantum modes and no thermal expansion, times Skodje and Truhlar's tunnelling factor for a parabolic barrier. A prefactor is one saddle's rate divided by exp(−barrier/kT), so it includes the zero-point energy, which the barrier leaves out. Every method's rate has r²SCAN's prefactor, in which any other mode within 15 cm⁻¹ of zero counts as 15. The modes are the whole cell's, at the lower cutoff. Structures and charges are r²SCAN's. In, Ga and Zn count as bonded to O within 2.65, 2.35 and 2.5 Å, and to H within 2.45, 2.2 and 2.25. A bond to O is broken or made if it passes that by 0.15 Å on both sides. Coordinates are in Å from the O, the vacant site, the H or the middle of two H.", "film's_making": "The film is modelled by 7 cubic, periodic and stoichiometric cells of 162 atoms, with no surface and no hydrogen of their own. A learned potential cooled each from a melt, at 10 K/ps from 1,900 to 700 K, at no pressure. 5 more of this film's cells were dropped for beginning to crystallise. r²SCAN relaxed the cells to zero pressure, though a cube keeps a shear stress of about 1 GPa, and aged them: it put a vacancy (neutral, and +2) or a proton at each O, or a hydride beside each metal atom, relaxed, undid that and relaxed again, and kept any form that was over 0.04 eV lower with no O–O or metal–metal bond. A wider search can still find lower ones. A sputtered or ALD film isn't made so, and its structure may differ.", "known_errors": "At 34 sites r²SCAN's search was repeated with twice the effort and another seed. Of their 50 lowest barriers, 37 stayed within 0.05 eV. The rest moved by a median of 24%, and three several-fold, mostly as the defect began in another form. At the full cutoff and with opposite finite differences, 12 hops' r²SCAN prefactors moved by 0.08 of a decade (root mean square; 20%), but the harmonic approximation itself wasn't tested. Converged again in cells eight times as large, in r²SCAN at the lower cutoff, 61 barriers moved by 0.10 eV (root mean square; 12% of their mean), and most where the defect rearranges the film widely. Nine more had saddles whose filled level lay over r²SCAN's conduction edge or within 0.3 eV of it, and at least four of those ionised. Even with their electrons kept at the defect, the nine fell by 25% on average (17% in HSE06 at those structures), and two by over 75%. At the same structures, 31 r²SCAN barriers differed in VASP by 0.05 eV (root mean square; 6%). Against the RPA at the same structures, 36 barriers of defects with H were on average 12% lower in r²SCAN, and 7 to 8% in HSE06 and DD-PBE0, while HISS's scattered by 12%. For 24 of bare vacancies, the root mean square difference was 5% in HSE06 and DD-PBE0, 10% in r²SCAN and 14% in HISS.", "lab_check": "We found no measured barrier or rate that is known to be this defect's, so these values are unchecked. Models of films' anneals and transistors' drift that were built on like calculations have missed their tests against measurements.", "cell": {"atoms": "In36 Zn36 O90", "side_Å": 12.76, "film's_density_g/cm³": 6.32}, "site": "cell 4, site 126 (In4), an O that was chosen at random, apart from its cell's others", "charges": [{"charge": "+1", "start": {"vacant_O_site_in_the_perfect_film": {"its_metals_(and_how_many_O_each_has)": "In at 2.08 Å (6 O), In at 2.09 Å (6 O), In at 2.26 Å (6 O), In at 2.33 Å (6 O)", "Bader_charge_e": -1.3, "electron's_potential_energy_over_the_mean_at_O_eV": 0.43}, "hydrogen_is": "H on metal", "hydrogen": [{"nearest_O_Å": 2.599, "its_metals": "In at 1.96 Å (5 O), In at 2.00 Å (5 O), In at 2.31 Å (5 O)", "Bader_charge_e": -0.49}]}, "search": "48 relaxations at neighbouring places, 19 NEBs and 29 saddles, after pooling with another search in this cell", "ionising": "It can give electrons to the conduction band, as it becomes a hydroxyl. In r²SCAN the lowest such way found has its top 1.23 eV over the start. That is only an upper bound, and has no rate, since the band lies well over its true edge at this k-point. That way is lower than any hop that was found at this charge, so in r²SCAN it would probably ionise first.", "hops": [{"hop": "from H on metal to a hydroxyl", "saddles_on_the_way": 1, "H_moves_Å": [2.85], "film's_change": {"furthest_move": "O by 0.65 Å", "move_over_0.5_Å": "1 O", "bonds_broken": "1 In–O"}, "saddle": {"its_unstable_mode_moves_most": "H", "hydrogen": [{"nearest_O_Å": 1.633, "its_metals": "In at 1.74 Å (4 O), In at 2.09 Å (5 O)", "Bader_charge_e": -0.15}], "atoms_within_3.5_Å_of_the_moving_H_xyz": "H 0.00 0.00 0.00; O -0.24 -0.09 1.61; In 0.96 -0.13 -1.44; In -1.99 0.35 0.53; O 1.58 -1.92 0.22; In -0.15 -2.17 1.45; O -1.53 2.33 0.01; O -2.05 -1.86 0.60; O 0.74 1.90 -2.08; Zn 1.07 0.91 2.57; O 1.26 2.48 1.31; O 3.17 -0.04 -1.13; Zn 1.61 2.97 -0.73", "imaginary_wavenumber_cm⁻¹": 625}, "end": {"hydrogen_is": "a hydroxyl", "hydrogen": [{"nearest_O_Å": 0.969, "next_O_Å": 2.28, "between_those_O_Å": 2.76, "nearest_O's_metals": "Zn at 2.02 Å (5 O), In at 2.23 Å (5 O), In at 2.24 Å (5 O)", "Bader_charge_e": 0.52}], "trapped_electrons": {"of_the_highest_filled_level": "In with 4 O has 23% (and gains 0.82 e), In with 5 O has 5% (and gains 0.16 e)", "closest_of_those_metals": "In–In at 3.26 Å, against 3.30 in the perfect film"}}, "end_over_the_start_eV": {"r²SCAN": 0.35, "HSE06": 0.28, "DD-PBE0": 0.3, "HISS": 0.5}, "barrier_eV": {"r²SCAN": 1.64, "HSE06": 1.66, "DD-PBE0": 1.67, "HISS": 1.79, "HSE06, relaxed": 1.66}, "barrier's_range_across_methods": {"eV": 0.15, "percent_of_their_mean": 9}, "zero-point_change_eV": -0.01, "rates": {"100 °C": {"prefactor_THz": 10.0, "log10_of_the_rate_per_second": {"r²SCAN": -9.2, "HSE06": -9.4, "DD-PBE0": -9.6, "HISS": -11.2, "HSE06, relaxed": -9.4}, "range_in_decades": 2.0, "H's_rate_over_D's": 1.5}, "250 °C": {"prefactor_THz": 9.6, "log10_of_the_rate_per_second": {"r²SCAN": -2.9, "HSE06": -3.0, "DD-PBE0": -3.1, "HISS": -4.3, "HSE06, relaxed": -3.0}, "range_in_decades": 1.4, "H's_rate_over_D's": 1.4}, "400 °C": {"prefactor_THz": 9.5, "log10_of_the_rate_per_second": {"r²SCAN": 0.7, "HSE06": 0.5, "DD-PBE0": 0.5, "HISS": -0.5, "HSE06, relaxed": 0.5}, "range_in_decades": 1.1, "H's_rate_over_D's": 1.3}}, "notes": ["At the end, relaxing in HSE06 led to another structure, with a move of 0.5 Å, so that has no value."]}], "notes": ["The search ended while the defect was still finding lower forms, so few of this one's hops were tried."]}], "note_on_the_runs": "A run of rough relaxations has up to four, with the time of all and the steps of the longest.", "run_times": ["rough r²SCAN relaxations of a search, in our DFT code, 9 runs (162 atoms): 356 to 554 s each on 8 vCPUs (AMD EPYC).", "rough r²SCAN bands, with their saddles and descents, in our DFT code, 19 runs (162 atoms): 296 to 2,471 s each on 8 vCPUs (AMD EPYC, AMD EPYC 9755).", "rough r²SCAN relaxations of a search, in our DFT code, 9 runs (162 atoms): 516 to 1,585 s each on 4 vCPUs (AMD EPYC, AMD EPYC 9755, Intel Xeon).", "a rough r²SCAN saddle and its descents, in our DFT code (162 atoms): 633 s on 4 vCPUs (Intel Xeon).", "r²SCAN saddle search and single point, in our DFT code, 2 runs (162 atoms): 181 to 405 s each on 8 vCPUs (AMD EPYC, AMD EPYC 9755).", "single points in HSE06, DD-PBE0, HISS, with the search for lower states, in our DFT code, 2 runs (162 atoms): 37 to 94 s each on one H100.", "HSE06 saddle search and single point, in our DFT code (162 atoms): 26 s on one H100.", "r²SCAN relaxation and single point, in our DFT code (162 atoms): 433 s on 8 vCPUs (AMD EPYC 9755).", "HSE06 relaxation and single point, in our DFT code (162 atoms): 26 s on one H100.", "the whole cell's rough r²SCAN force constants, by finite differences, in our DFT code, 2 runs (162 atoms): 170 to 178 s each on one H100."]}